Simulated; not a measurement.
{"film": "amorphous In–Ga–Zn oxide (In:Ga:Zn = 3:1:2)", "defect": "an oxygen vacancy", "series": "Oxygen vacancies in amorphous In–Ga–Zn oxide (In:Ga:Zn = 3:1:2), from site to site", "method": "Plane-wave PAW DFT in our DFT code, at the one k-point (¼, ¼, ¼) and at the film's own fixed lattice. r²SCAN found the structures, with the middle of a smooth cutoff at 330 eV in the searches and then at 540 eV. HSE06, DD-PBE0 and HISS are single points at those structures, at 510 eV. DD-PBE0 has 1/ε∞ = 0.26 of exact exchange, by the film's calculated ε∞, and HISS is a double range-separated hybrid. An even number of electrons was relaxed without spin, and then tested for a lower magnetic state in r²SCAN, but in the hybrids only at saddles with a narrow gap. \"HSE06, relaxed\" is no single point, but has each structure converged again in HSE06. At each charge DFT relaxed starting structures about the site, and for a full shell that stayed there a learned potential proposed more. The lowest form at the site was taken, which needn't be the lowest in the cell. Where hops were searched, it then settled, step by step, into any lower minimum that it reaches with its electrons kept, either over less than 0.2 eV or, if that minimum is no hop away, by a way no higher than its lowest hop. Values are for the settled form unless they say otherwise. A vacancy lies at that O site of the perfect film which is left over when all O are matched to those by the least movement, so it can move while trapped electrons stay on some of the same metals. An ionised one often settles at another site, and its main level then includes that move. Annealing, which wasn't done, would let an ionised one find lower sites and the glass close up further about it, and so raise its levels. A hop moves an O or H by over 1.5 Å to another site, or changes what an H is bonded to. It keeps any trapped electrons at every minimum and saddle on its way, and in r²SCAN has a barrier back of at least 0.15 eV. Its barrier is r²SCAN's highest saddle over the start, with no zero-point energy or correction for images. Where it has several, those within 0.1 eV of that one were tested too, and some lower ones, as where its prefactor is large. Its rate adds the waiting time over any of them that lengthens the wait by a quarter or more in some method. An untested one may still be the slowest. A rate is along that one way, and counts no time in any minimum but the start. A hop's end may fall further. A single hop may be undone, so these aren't the activation energies of diffusion. Climbing-image nudged elastic bands (NEBs) ran towards the likeliest neighbouring minima. A saddle was sought at each hump, and any that converged was relaxed down both sides, until saddles, or NEBs with no hump, joined the two ends, or a few rounds had run. The lowest hops found are given, with each sort of end in turn. Rates are from harmonic transition-state theory with quantum modes and no thermal expansion, times Skodje and Truhlar's tunnelling factor for a parabolic barrier. A prefactor is one saddle's rate divided by exp(−barrier/kT), so it includes the zero-point energy, which the barrier leaves out. Every method's rate has r²SCAN's prefactor, in which any other mode within 15 cm⁻¹ of zero counts as 15. The modes are the whole cell's, at the lower cutoff. Structures and charges are r²SCAN's. In, Ga and Zn count as bonded to O within 2.65, 2.35 and 2.5 Å, and to H within 2.45, 2.2 and 2.25. A bond to O is broken or made if it passes that by 0.15 Å on both sides. Coordinates are in Å from the O, the vacant site, the H or the middle of two H.", "film's_making": "The film is modelled by 7 cubic, periodic and stoichiometric cells of 168 atoms, with no surface and no hydrogen of their own. A learned potential cooled each from a melt, at 10 K/ps from 1,900 to 700 K, at no pressure. 1 more of this film's cells was dropped for beginning to crystallise. r²SCAN relaxed the cells to zero pressure, though a cube keeps a shear stress of about 1 GPa, and aged them: it put a vacancy (neutral, and +2) or a proton at each O, or a hydride beside each metal atom, relaxed, undid that and relaxed again, and kept any form that was over 0.04 eV lower with no O–O or metal–metal bond. A wider search can still find lower ones. A sputtered or ALD film isn't made so, and its structure may differ.", "known_errors": "At 34 sites r²SCAN's search was repeated with twice the effort and another seed. Of their 50 lowest barriers, 37 stayed within 0.05 eV. The rest moved by a median of 24%, and three several-fold, mostly as the defect began in another form. At the full cutoff and with opposite finite differences, 12 hops' r²SCAN prefactors moved by 0.08 of a decade (root mean square; 20%), but the harmonic approximation itself wasn't tested. Converged again in cells eight times as large, in r²SCAN at the lower cutoff, 61 barriers moved by 0.10 eV (root mean square; 12% of their mean), and most where the defect rearranges the film widely. Nine more had saddles whose filled level lay over r²SCAN's conduction edge or within 0.3 eV of it, and at least four of those ionised. Even with their electrons kept at the defect, the nine fell by 25% on average (17% in HSE06 at those structures), and two by over 75%. At the same structures, 31 r²SCAN barriers differed in VASP by 0.05 eV (root mean square; 6%). Against the RPA at the same structures, 36 barriers of defects with H were on average 12% lower in r²SCAN, and 7 to 8% in HSE06 and DD-PBE0, while HISS's scattered by 12%. For 24 of bare vacancies, the root mean square difference was 5% in HSE06 and DD-PBE0, 10% in r²SCAN and 14% in HISS. ", "lab_check": "We found no measured barrier or rate that is known to be this defect's, so these values are unchecked. Models of films' anneals and transistors' drift that were built on like calculations have missed their tests against measurements.", "cell": {"atoms": "In36 Ga12 Zn24 O96", "side_Å": 13.01, "film's_density_g/cm³": 6.19}, "site": "cell 5, site 82 (In3), an O that was chosen at random, apart from its cell's others", "charges": [{"charge": "+2", "start": {"vacant_O_site_in_the_perfect_film,_which_isn't_the_chosen_one": {"its_metals_(and_how_many_O_each_has)": "Zn at 1.99 Å (4 O), In at 2.14 Å (6 O), In at 2.23 Å (6 O), In at 2.25 Å (5 O)", "Bader_charge_e": -1.29, "electron's_potential_energy_over_the_mean_at_O_eV": 0.23}}, "search": "20 relaxations at neighbouring places, 66 NEBs and 57 saddles", "hops": [{"hop": "the vacancy moves", "saddles_on_the_way": 2, "at_the_highest": "a rearrangement on the way", "film's_change": {"furthest_move": "O by 1.54 Å", "move_over_0.5_Å": "2 O and 1 Ga", "bonds_broken": "2 In–O and 1 Ga–O", "bonds_made": "1 In–O and 1 Ga–O"}, "saddle": {"its_unstable_mode_moves_most": "O", "moving_O's_metals": "In at 2.01 Å (5 O), In at 2.03 Å (5 O)", "atoms_within_3.5_Å_of_the_moving_O_xyz": "O 0.00 0.00 0.00; In -1.83 -0.77 -0.33; In 1.77 -0.97 0.15; In 0.54 0.83 -2.52; O -1.70 1.15 -1.86; O 2.30 0.87 -1.28; In 0.70 1.31 2.44; O 2.46 0.34 1.70; O -1.27 -2.82 -0.08; O 1.07 2.82 0.96", "imaginary_wavenumber_cm⁻¹": 120}, "end": {"metals_about_the_emptied_site": "In3"}, "end_over_the_start_eV": {"r²SCAN": 0.05, "HSE06": -0.06, "DD-PBE0": -0.08, "HISS": -0.25, "HSE06, relaxed": -0.07}, "barrier_eV": {"r²SCAN": 0.22, "HSE06": 0.21, "DD-PBE0": 0.21, "HISS": 0.25, "HSE06, relaxed": 0.2}, "barrier's_range_across_methods": {"eV": 0.05, "percent_of_their_mean": 22}, "zero-point_change_eV": 0.0, "rates": {"100 °C": {"prefactor_THz": 2.2, "log10_of_the_rate_per_second": {"r²SCAN": 9.4, "HSE06": 9.5, "DD-PBE0": 9.5, "HISS": 9.0, "HSE06, relaxed": 9.7}, "range_in_decades": 0.6}, "250 °C": {"prefactor_THz": 2.2, "log10_of_the_rate_per_second": {"r²SCAN": 10.2, "HSE06": 10.3, "DD-PBE0": 10.3, "HISS": 10.0, "HSE06, relaxed": 10.4}, "range_in_decades": 0.5}, "400 °C": {"prefactor_THz": 2.2, "log10_of_the_rate_per_second": {"r²SCAN": 10.7, "HSE06": 10.8, "DD-PBE0": 10.8, "HISS": 10.5, "HSE06, relaxed": 10.9}, "range_in_decades": 0.4}}}, {"hop": "the vacancy moves", "saddles_on_the_way": 4, "at_the_highest": "a rearrangement on the way", "film's_change": {"furthest_move": "O by 1.64 Å", "move_over_0.5_Å": "14 O, 5 Zn and 3 In", "bonds_broken": "4 In–O, 2 Ga–O and 7 Zn–O", "bonds_made": "4 In–O, 2 Ga–O and 4 Zn–O"}, "saddle": {"its_unstable_mode_moves_most": "O", "moving_O's_metals": "Ga at 1.88 Å (5 O), Zn at 2.03 Å (4 O), In at 2.06 Å (5 O)", "atoms_within_3.5_Å_of_the_moving_O_xyz": "O 0.00 0.00 0.00; Ga -1.13 0.79 -1.28; Zn 0.42 1.56 1.23; In 1.42 -1.47 -0.24; O -0.78 -1.26 2.22; O -2.65 0.48 -0.11; In -2.24 -1.27 0.88; O 0.06 1.97 -2.01; O -1.17 2.59 0.68; O -1.09 -0.33 -2.83; O 2.00 -0.79 -2.35; O 0.32 -3.00 -1.40; O 1.01 0.94 3.04; O 2.35 2.20 0.99; O 3.22 -0.82 0.68; O 1.20 -2.89 1.36"}, "end": {"metals_about_the_emptied_site": "In2GaZn"}, "end_over_the_start_eV": {"r²SCAN": 0.1, "HSE06": 0.09, "DD-PBE0": 0.1, "HISS": 0.11}, "barrier_eV": {"r²SCAN": 0.36, "HSE06": 0.36, "DD-PBE0": 0.37, "HISS": 0.51, "HSE06, relaxed": 0.33}, "barrier's_range_across_methods": {"eV": 0.18, "percent_of_their_mean": 46}, "notes": ["At the end, relaxing in HSE06 led to another structure, with a move of 0.6 Å, so that has no value.", "It has no rates, as the start or the saddle has another imaginary mode, or the saddle none."]}, {"hop": "the vacancy moves", "saddles_on_the_way": 1, "film's_change": {"furthest_move": "O by 3.25 Å", "move_over_0.5_Å": "4 O, 1 Zn and 1 Ga", "bonds_broken": "3 In–O, 2 Ga–O and 1 Zn–O", "bonds_made": "3 In–O and 2 Ga–O"}, "saddle": {"its_unstable_mode_moves_most": "O", "moving_O's_metals": "In at 2.02 Å (5 O), In at 2.04 Å (5 O), Ga at 2.28 Å (5 O), In at 2.28 Å (5 O)", "atoms_within_3.5_Å_of_the_moving_O_xyz": "O 0.00 0.00 0.00; In -0.42 0.46 1.92; In 0.64 -1.43 -1.30; Ga 1.83 1.35 0.12; In -0.89 1.65 -1.30; O 0.22 2.27 0.54; O -0.28 -0.01 -2.58; O 2.44 -0.09 -1.12; O -0.28 -2.67 0.56; O 0.93 -1.03 2.80", "imaginary_wavenumber_cm⁻¹": 168}, "end": {"metals_about_the_emptied_site": "In3Ga"}, "end_over_the_start_eV": {"r²SCAN": 0.3, "HSE06": 0.36, "DD-PBE0": 0.37, "HISS": 0.56, "HSE06, relaxed": 0.35}, "barrier_eV": {"r²SCAN": 1.67, "HSE06": 1.66, "DD-PBE0": 1.68, "HISS": 1.84, "HSE06, relaxed": 1.66}, "barrier's_range_across_methods": {"eV": 0.18, "percent_of_their_mean": 11}, "zero-point_change_eV": -0.01, "rates": {"100 °C": {"prefactor_THz": 14.0, "log10_of_the_rate_per_second": {"r²SCAN": -9.4, "HSE06": -9.3, "DD-PBE0": -9.5, "HISS": -11.7, "HSE06, relaxed": -9.2}, "range_in_decades": 2.5}, "250 °C": {"prefactor_THz": 14.0, "log10_of_the_rate_per_second": {"r²SCAN": -2.9, "HSE06": -2.9, "DD-PBE0": -3.0, "HISS": -4.5, "HSE06, relaxed": -2.8}, "range_in_decades": 1.8}, "400 °C": {"prefactor_THz": 14.0, "log10_of_the_rate_per_second": {"r²SCAN": 0.7, "HSE06": 0.7, "DD-PBE0": 0.6, "HISS": -0.6, "HSE06, relaxed": 0.8}, "range_in_decades": 1.4}}}]}, {"charge": "0", "start": {"vacant_O_site_in_the_perfect_film": {"its_metals_(and_how_many_O_each_has)": "In at 2.07 Å (6 O), In at 2.13 Å (6 O), In at 2.15 Å (6 O)", "Bader_charge_e": -1.3, "electron's_potential_energy_over_the_mean_at_O_eV": 0.74}, "trapped_electrons": {"of_the_highest_filled_level": "In with 4 O has 21% (and gains 0.72 e), In with 5 O has 15% (and gains 0.47 e)", "closest_of_those_metals": "In–In at 3.07 Å, against 4.12 in the perfect film"}}, "search": "13 relaxations at neighbouring places, 13 NEBs and 18 saddles", "ionising": "It can give electrons to the conduction band. In r²SCAN the lowest such way found has its top 0.10 eV over the start. That is only an upper bound, and has no rate, since the band lies well over its true edge at this k-point.", "hops": "None with a converged saddle and its electrons trapped all the way was found within about 3.5 eV, which doesn't show that there is none."}], "note_on_the_runs": "A run of rough relaxations has up to four, with the time of all and the steps of the longest.", "run_times": ["rough r²SCAN relaxations of a search, in our DFT code, 10 runs (167 atoms): 70 to 481 s each on 8 vCPUs (AMD EPYC).", "rough r²SCAN bands, with their saddles and descents, in our DFT code, 79 runs (167 atoms): 91 to 2,563 s each on 8 vCPUs (AMD EPYC).", "r²SCAN saddle search and single point, in our DFT code, 4 runs (167 atoms): 261 to 380 s each on 8 vCPUs (AMD EPYC).", "single points in HSE06, DD-PBE0, HISS, with the search for lower states, in our DFT code, 6 runs (167 atoms): 37 to 54 s each on one H200.", "HSE06 saddle search and single point, in our DFT code, 3 runs (167 atoms): 30 to 49 s each on one H200.", "r²SCAN relaxation and single point, in our DFT code, 3 runs (167 atoms): 246 to 284 s each on 8 vCPUs (AMD EPYC).", "HSE06 relaxation and single point, in our DFT code, 3 runs (167 atoms): 27 to 31 s each on one H200.", "the whole cell's rough r²SCAN force constants, by finite differences, in our DFT code, 4 runs (167 atoms): 162 to 198 s each on one H200."]}